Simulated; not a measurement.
{"series": "Pairs of La on a site of Hf with a defect on a site of O in polar orthorhombic HfO2, at the charge 0", "what_changes": "the partner", "about": "These values are gathered from the members' own records, and the series may have further members that aren't given here. A pair of members is compared in the methods that have both. The methods disagree on it if two put it in opposite orders, each by more than any stated margin, and it's otherwise too close to tell if one is within that margin. Signs are counted likewise. A percentage is null where the mean size is within the margin. Agreement between methods doesn't show that they're right.", "quantities": [{"quantity": "the relaxation volume, in Å³", "methods_and_checks": ["Plane-wave PAW DFT, from supercells' stresses, with each method on its own lattice. Against measurements, and as a share of their mean size, HSE06 missed the volumes of 12 dopants in Si, Ge, GaAs and diamond by 20% on average, the pressure shifts of 16 levels in Si, Ge, GaAs and InP by 19%, and the traceless dipoles of 6 defects in Si and diamond by 26%, with every clear sign right. Most of those levels' shifts are largely the band's own. No other host was checked, and so no oxide or nitride."], "members": [{"member": "C on a site of O", "HSE06": 17.1, "DD-r²SCAN": 17.1, "r²SCAN": 17.2}, {"member": "F on a site of O", "HSE06": 13.8, "DD-r²SCAN": 13.6, "r²SCAN": 13.8}, {"member": "N on a site of O", "HSE06": 14.3, "DD-r²SCAN": 14.3, "r²SCAN": 14.5}, {"member": "a vacancy of O", "HSE06": 8.8, "DD-r²SCAN": 8.7, "r²SCAN": 8.8}], "agreement": {"margin": 0.7, "all methods": {"on_each_member's_sign": {"agree": 4, "disagree": 0}, "on_each_pair's_order": {"agree": 5, "disagree": 0, "too_close_to_tell": 1}}, "DD-r²SCAN against HSE06": {"on_each_member's_sign": {"agree": 4, "disagree": 0}, "on_each_pair's_order": {"agree": 5, "disagree": 0, "too_close_to_tell": 1}, "mean_difference": -0.075, "mean_absolute_difference_as_percent_of_the_mean_size": 0.6, "mean_absolute_difference_in_changes_between_members_as_percent_of_their_mean_size": 2.8}, "r²SCAN against HSE06": {"on_each_member's_sign": {"agree": 4, "disagree": 0}, "on_each_pair's_order": {"agree": 5, "disagree": 0, "too_close_to_tell": 1}, "mean_difference": 0.075, "mean_absolute_difference_as_percent_of_the_mean_size": 0.6, "mean_absolute_difference_in_changes_between_members_as_percent_of_their_mean_size": 2.8}}}]}